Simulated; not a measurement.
{"formula": "Zr3NiAl2N", "space_group": "Fd-3m", "property": "orbital make-up of the electronic states", "method": {"name": "r²SCAN, with Löwdin's projections of the states", "program": "our DFT code", "known_error": "In our tests on 61 crystals, our DFT code and VASP agreed within 0.05 eV on a centre and 1 point on a share nine times in ten, but another choice of orbitals often changes a share by 10 to 60% of itself, and typically moves a centre by 0.1 eV, or by 0.3 for an early metal's d and 0.7 for a metal's p."}, "notes": ["Our DFT code projects the states on free atoms' orbitals, made orthogonal by Löwdin's method, and our own script averages over energy, so counts and shares are approximate.", "A shell's centre is the mean energy of the middle 80% of its filled states, over all its element's atoms, and its marks are the means around their 10% and 90% points. Its count includes its share of the bonds, so a formally empty shell has one too.", "What a shell has below the lowest energy that is counted, as in the 2s bands of N, O and F, is left out, so its count can be short.", "Energies are from the Fermi level, and states are counted down to −12 eV. A shell may have gaps between its marks, so its centre is a mean and needn't be a level. Weight in a distant band can pull a mark far out, and the centre too.", "Densities of states are of both spins, and are converged to about 5%, except beside narrow peaks and in dips. Those at the Fermi level are averaged over about 0.1 eV, so beside a steep edge they take in its tail.", "The rest of the states lies in shells that aren't named, such as most elements' outer s, or in no orbital, as between the atoms. Most metals' empty p shells aren't projected on, so their neighbours' counts and shares take in part of that weight."], "values": {"filled_shells": {"Zr 4d": {"electrons_per_atom": 2.9, "centre_eV": -2.27, "lower_mark_eV": -5.4, "upper_mark_eV": -0.4}, "Ni 3d": {"electrons_per_atom": 8.8, "centre_eV": -2.12, "lower_mark_eV": -3.1, "upper_mark_eV": -1.2}, "Al 3p": {"electrons_per_atom": 2.5, "centre_eV": -2.92, "lower_mark_eV": -6.5, "upper_mark_eV": -0.7}, "N 2p": {"electrons_per_atom": 4.0, "centre_eV": -4.87, "lower_mark_eV": -6.0, "upper_mark_eV": -3.6}}, "states_at_the_fermi_level_per_eV_per_atom": 0.27, "mean_states_per_eV_per_atom_in_ranges_from_the_fermi_level": {"−1.5 to 0 eV": 0.68, "−0.3 to 0 eV": 0.48, "0 to 0.3 eV": 0.34, "0 to 1.5 eV": 0.48}, "shares_at_the_fermi_level_percent": {"Zr 4d": 70, "Al 3p": 11, "Ni 3d": 10, "N 2p": 2, "the rest": 7}, "states_at_the_fermi_level_per_eV_per_atom_of_its_element": {"Zr 4d": 0.45, "Ni 3d": 0.19, "Al 3p": 0.11, "N 2p": 0.033}}, "structure": {"origin_choice": 2, "cell": {"a": 12.02}, "sites": [["Zr", "48f", 0.4351, 0.125, 0.125], ["Ni", "16c", 0, 0, 0], ["Al", "32e", 0.204, 0.204, 0.204], ["N", "16d", 0.5, 0.5, 0.5]], "relaxed_in": "r²SCAN", "starting_structure": "a guess, made by putting other elements into another crystal's structure, and relaxing or resizing it with learned potentials"}, "ground_state": {"method": "r²SCAN", "program": "our DFT code", "energy_above_hull_meV_per_atom": 0, "magnetic_order": "none"}, "notes_on_the_results": {"notes": ["Within 1.5 eV of the Fermi level the density of states, per eV and atom and averaged over about 0.1 eV, is highest (1.13) at the lower end of that range. Within 1.5 eV of the Fermi level it is lowest (0.25) at +0.05 eV."]}, "run_times": {"this_property": ["Our DFT code, r²SCAN single point with density of states (28 atoms, 5×5×5 k-mesh, 10×10×10 k-mesh for the density of states): 42 s on 16 vCPUs (Intel Xeon)."]}}